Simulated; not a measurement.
{"formula": "LaRh5", "space_group": "Imma", "property": "Bader charges", "method": {"name": "r²SCAN, with Bader's analysis of the density", "program": "our DFT code", "known_error": "In our tests on over 100 crystals, our DFT code's and VASP's mean charges of an element differed by 0.01 e in the median, and by about 0.3 e at most, in perchlorates, where our DFT code's match a calculation with all the electrons."}, "notes": ["A Bader charge is not an oxidation state: in a salt it's usually smaller, and in an alloy it also counts how the atoms share the space.", "Our own script averages the atoms' charges, and gives any maximum of the density on a bond between two like atoms of a non-metal or metalloid to those atoms.", "Electrons between the atoms, as in an electride, count as an atom's unless the density has a maximum there."], "caution": "The crystal's structure or ground state is in some doubt; see the notes after the results.", "structure": {"cell": {"a": 8.448, "b": 9.211, "c": 5.339}, "sites": [["La", "4e", 0, 0.25, 0.7209], ["Rh", "4c", 0.25, 0.25, 0.25], ["Rh", "8f", 0.2708, 0, 0], ["Rh", "8h", 0, 0.0832, 0.197]], "relaxed_in": "r²SCAN", "starting_structure": "a guess, made by putting other elements into another crystal's structure, and relaxing or resizing it with learned potentials"}, "values": {"mean_charges_e": {"La": 1.62, "Rh": -0.32}, "mean_basin_volumes_Å3": {"La": 19.8, "Rh": 16.8}}, "ground_state": {"method": "r²SCAN", "program": "our DFT code", "energy_above_hull_meV_per_atom": 26, "magnetic_order": "none"}, "notes_on_the_results": {"notes": ["The remaining notes are on the crystal's structure and ground state.", "Learned potentials relaxed some other structures of this formula and put them higher, and DFT didn't calculate them, so one may still be lower."]}, "run_times": {"this_property": ["Our DFT code, r²SCAN single point with Bader charges (12 atoms, 500 k-points): 16 s on 16 vCPUs (AMD EPYC)."]}}